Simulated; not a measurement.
{"material": "C2/m TiO(20-1) on F-43m InAs(110)", "family": "metals on semiconductors and insulators", "design": {"substrate": "InAs", "film": "TiO", "fit": 1}, "method": "One abrupt interface between two stoichiometric slabs in vacuum, at 0 K, with the film strained to the substrate. Indices are on the axes of each space group's standard setting. Each crystal was relaxed beforehand in r²SCAN+rVV10 in VASP. The learned potential PET-MAD ranked its faces and endings, and with D3 chose the arrangement, and but for magnetic metals and some other magnets set the film's thinning and inner displacements and each slab's far face, which DFT holds as they are. r²SCAN+rVV10 in our DFT code (PAW, 480 eV, dipole correction) relaxed up to 6 Å on each side of the interface, and the same atoms of each slab alone, for up to three pairs of endings. The values are those of the pair with the highest work of separation less the cost of its two cuts, which is the potential's less what the bare slabs gain in DFT. Band edges are those of the unstrained bulk crystals in HSE06, plus any spin–orbit shift from r²SCAN in VASP, lined up by the atoms' potentials in each slab's middle, and followed to the interface along any field there.", "check_against_measurements": {"summary": "The barriers were compared with published measurements on 249 pairs, whatever face was measured and with a pair's two barriers related by its measured gap, and were 0.45 eV off for electrons and 0.53 for holes (root mean square), with the largest misses on wide gaps. Their differences between two substrates under one metal beat predicting none, though for electrons only narrowly without the gaps of over 5 eV, but those between two metals on one substrate didn't: they were 0.44 eV off against 0.38, though 70% of those measured at 0.2 eV or more had the right sign. The works were compared with those of 62 pairs, mostly from liquid drops on ceramics or glass and then raised by 28% (the median by which the solid metals' calculated surface energies exceed their liquids' measured surface tensions), and were 0.76 J/m² too high on average, most of all on nitrides, SiC and diamond, and their differences were worse than predicting none (1.04 against 0.54 J/m²). The dipole is unchecked. Where two metals' barriers were calculated to differ by 0.65 eV or more, the measured difference was typically a third of that, so a ranking of metals is the calculation's, and may not hold in real contacts. The 25 electron barriers that were calculated at 0.6 eV or less, with 1.5 eV or more for holes, were 0.5 eV too low on average. About a fifth of the library was added after this comparison: most of its magnets, ordered alloys and semimetals, every crystal of over 24 atoms, and those with Pr, Nd or a noble gas. Eleven electron barriers with those metals, seven of them Cr's, were then 0.77 eV off, or 0.43 without Cr on BN, which was 2.2 eV too low. Three more were stopped unfinished.", "properties": {"electron barrier": {"bar": "missed, with an error in a change of substrate of 0.63 eV, against a bar of 0.40 and 1.31 for predicting no change", "least_change_taken_as_resolved": "0.65 eV"}, "hole barrier": {"bar": "missed, with an error in a change of substrate of 0.80 eV, against a bar of 0.40 and 1.71 for predicting no change", "least_change_taken_as_resolved": "0.8 eV"}}, "failed": {"a barrier's change between two metals on one substrate": "an error of 0.44 eV, against a bar of 0.40 and 0.38 for predicting no change", "work of separation": "an error in a change of 1.04 J/m², against a bar of 0.45 and 0.54 for predicting no change"}}, "known_limit": "Against measurements of liquid metals on crystals with a gap, this method's works of separation did worse than predicting no change. They are those of ideal, clean faces, and can be many times the measured ones, above all on diamond, SiC and nitrides. Our DFT code often warns that a k-mesh, which is shifted off Γ, lacks the crystal's symmetry. For 107 bulk crystals with that warning, the HSE06 gaps were within 0.1 eV of VASP's. Its effect on the slabs is untested.", "warnings": ["Nothing tests how far the two crystals would react in time, or whether this interface could be grown. Other faces, endings or oxygen contents can give very different values."], "caution": "Some of these results are doubtful; see the notes after them.", "substrate": {"formula": "InAs", "space_group": "F-43m", "lattice_lengths_A": [6.088, 6.088, 6.088], "face": "(110)", "cells_in_the_ending": 1, "outer_planes_before_relaxing": "InAs, InAs at 2.2 Å", "on_the_relaxed_bare_face": "each element's outermost atom lies at a depth of 0.0 Å for As and 0.7 Å for In", "hse06_gap_eV": 0.29, "r2scan_rvv10_gap_without_spin_orbit_coupling_eV": 0.12, "spin_orbit_coupling_included": true, "bare_ionisation_energy_eV": 5.13, "bare_electron_affinity_eV": 4.84}, "film": {"formula": "TiO", "space_group": "C2/m", "lattice_lengths_A": [9.291, 4.128, 5.825], "face": "(20-1)", "cells_in_the_ending": 1, "outer_planes_before_relaxing": "Ti₃O₂, TiO₃ at 2.1 Å, Ti at 2.3 Å", "on_the_relaxed_bare_face": "each element's outermost atom lies at a depth of 0.0 Å for O and 0.4 Å for Ti", "note": "The lattice lengths are the unstrained crystal's, and the bare levels the strained film's.", "bare_work_function_eV": 2.89}, "fit": "2 cells of TiO(20-1) on 2 of InAs(110), with [010] along [1-10], in 52.4 Å² and 104 atoms; the film is strained by +4.3% and −2.9% in the plane and −0.7% along its normal", "values": {"electron_barrier_eV": -0.14, "hole_barrier_eV": 0.43, "work_of_separation_J_per_m2": 1.71, "shortest_distance_across_A": 2.5, "interface_dipole_eV": -1.81}, "standard_errors": {"electron_barrier_eV": 0.2, "hole_barrier_eV": 0.2, "interface_dipole_eV": 0.2}, "definitions": {"electron_barrier_eV": "The substrate's conduction edge less the Fermi level.", "hole_barrier_eV": "The Fermi level less the substrate's valence edge.", "work_of_separation_J_per_m2": "The energy to part the interface into two relaxed slabs, with the film still strained.", "shortest_distance_across_A": "The shortest distance between an atom of the substrate and one of the film.", "interface_dipole_eV": "How far joining raises the film's levels against the substrate's, from where a common vacuum level puts them.", "standard_errors": "Rough allowances for tied endings, a field in a slab, charge in r²SCAN's bands or a semimetal's gap on the k-mesh. They aren't statistical, and leave out the method's own error."}, "search": ["the learned potential PET-MAD, with D3's dispersion, relaxed 32 placings of 2 pairs of endings, and has a work of separation of 1.83 J/m² for this one", "InAs ends, before relaxing and in one cell of its face, in InAs, InAs at 2.2 Å", "TiO ends, before relaxing and in one cell of its face, in Ti₃O₂, TiO₃ at 2.1 Å, Ti at 2.3 Å"], "other_endings": ["in the same DFT with TiO ending in TiO₃, Ti at 0.3 Å, Ti₃O₂ at 2.2 Å, which ranks 0.70 J/m² behind: electron barrier −0.52 eV, hole barrier 0.81 eV, dipole −1.73 eV and work of separation 0.97 J/m², with a bare work function of 2.58 eV for TiO and Ti–As nearest across (its joined cell's furthest atom, of Ti, moved 0.43 Å; less sure, for charge in r²SCAN's own bands and a negative barrier)"], "bonding": "shortest distance across 2.50 Å (Ti–As, the film's atom first); contacts within 1.17 times their covalent radii and 0.7 Å of both atoms' shortest: Ti–As 15.3 per nm² at 2.50–2.76 Å, Ti–In 3.8 per nm² at 2.99–3.04 Å", "structure": {"cell_A": [[4.305, 0.0, 0.0], [0.0, 12.175, 0.0], [0.0, 0.0, 48.0]], "symbols": "In As In As In As In As In As In As In As In As In As In As In As In As In As In As In As In As In As In As In As In As In As In As Ti O O O Ti O Ti Ti Ti O Ti O O O Ti O Ti Ti Ti O Ti O O O Ti O Ti Ti Ti O Ti O O O Ti O Ti Ti Ti O Ti O O O Ti O Ti Ti Ti O Ti O O O Ti O Ti Ti Ti O", "substrate_atoms": 44, "positions_from_the_learned_potential_A": [[0.0, 0.43, 7.59], [2.16, 1.72, 6.85], [2.16, 3.03, 9.17], [0.01, 4.55, 9.29], [0.0, 0.02, 11.44], [2.16, 1.55, 11.38], [2.15, 3.04, 13.56], [0.0, 4.57, 13.56], [4.3, 6.09, 15.71], [2.15, 1.52, 15.71], [2.15, 3.04, 17.86], [4.3, 4.57, 17.86], [0.0, 0.0, 20.01], [2.15, 1.52, 20.01], [2.15, 3.04, 22.17], [0.0, 4.57, 22.17], [4.3, 0.03, 24.26], [2.15, 1.54, 24.28], [2.15, 2.56, 26.73], [4.3, 4.5, 26.58], [2.17, 12.08, 28.09], [0.04, 2.7, 29.66], [0.0, 6.52, 7.59], [2.16, 7.81, 6.85], [2.16, 9.12, 9.17], [0.01, 10.64, 9.29], [0.0, 6.11, 11.44], [2.16, 7.64, 11.38], [2.15, 9.13, 13.56], [0.0, 10.65, 13.56], [4.3, 12.18, 15.71], [2.15, 7.61, 15.71], [2.15, 9.13, 17.86], [4.3, 10.65, 17.86], [0.0, 6.09, 20.01], [2.15, 7.61, 20.01], [2.15, 9.13, 22.17], [0.0, 10.65, 22.17], [4.3, 6.01, 24.37], [2.15, 7.57, 24.39], [2.16, 9.18, 26.47], [0.01, 10.87, 26.52], [2.15, 5.69, 27.98], [2.18, 8.78, 29.17], [2.2, 8.87, 41.04], [0.04, 0.76, 41.14], [2.19, 10.76, 41.1], [0.04, 8.66, 41.15], [2.19, 0.53, 41.01], [2.2, 8.77, 39.08], [2.19, 10.86, 39.05], [0.04, 0.59, 39.07], [0.05, 8.71, 39.08], [0.04, 10.75, 38.99], [2.2, 0.7, 37.11], [2.2, 10.79, 36.99], [0.04, 8.75, 37.0], [0.04, 0.63, 36.99], [0.04, 10.72, 36.89], [2.2, 0.64, 35.0], [0.05, 8.79, 34.94], [2.19, 10.77, 34.94], [0.05, 0.58, 34.95], [2.2, 8.73, 34.9], [0.04, 10.81, 32.94], [0.03, 8.74, 32.87], [0.04, 0.62, 32.92], [2.19, 10.74, 32.88], [0.04, 2.6, 32.8], [0.03, 10.77, 30.81], [0.04, 0.58, 30.95], [2.19, 2.59, 30.96], [2.18, 10.78, 30.79], [2.19, 0.62, 30.97], [0.05, 2.78, 41.04], [2.2, 6.85, 41.14], [0.04, 4.68, 41.1], [2.19, 2.57, 41.15], [0.04, 6.61, 41.01], [0.04, 2.68, 39.08], [0.04, 4.77, 39.05], [2.19, 6.68, 39.07], [2.2, 2.62, 39.08], [2.19, 4.66, 38.99], [0.05, 6.78, 37.11], [0.04, 4.7, 36.99], [2.19, 2.66, 37.0], [2.2, 6.71, 36.99], [2.2, 4.63, 36.89], [0.04, 6.75, 35.01], [2.2, 2.69, 34.97], [0.04, 4.69, 34.96], [2.2, 6.69, 34.94], [0.04, 2.64, 34.9], [2.2, 4.77, 33.0], [2.19, 2.68, 32.94], [2.18, 6.72, 32.88], [0.05, 4.7, 32.93], [2.18, 8.67, 32.79], [2.19, 4.73, 30.93], [2.18, 6.79, 30.75], [0.03, 8.72, 30.82], [0.04, 4.81, 30.96], [0.03, 6.73, 30.74]], "relaxed_positions_A": [[0.0, 0.43, 7.59], [2.16, 1.72, 6.85], [2.16, 3.03, 9.17], [0.01, 4.55, 9.29], [0.0, 0.02, 11.44], [2.16, 1.55, 11.38], [2.15, 3.04, 13.56], [0.0, 4.57, 13.56], [4.3, 6.09, 15.71], [2.15, 1.52, 15.71], [2.15, 3.04, 17.86], [4.3, 4.57, 17.86], [0.0, 0.0, 20.01], [2.15, 1.52, 20.01], [2.15, 3.04, 22.17], [0.0, 4.57, 22.17], [4.31, 0.01, 24.28], [2.16, 1.52, 24.25], [2.16, 2.51, 26.71], [4.3, 4.49, 26.58], [2.14, 12.11, 28.16], [0.04, 2.65, 29.62], [0.0, 6.52, 7.59], [2.16, 7.81, 6.85], [2.16, 9.12, 9.17], [0.01, 10.64, 9.29], [0.0, 6.11, 11.44], [2.16, 7.64, 11.38], [2.15, 9.13, 13.56], [0.0, 10.65, 13.56], [4.3, 12.18, 15.71], [2.15, 7.61, 15.71], [2.15, 9.13, 17.86], [4.3, 10.65, 17.86], [0.0, 6.09, 20.01], [2.15, 7.61, 20.01], [2.15, 9.13, 22.17], [0.0, 10.65, 22.17], [4.3, 6.01, 24.38], [2.15, 7.59, 24.39], [2.16, 9.19, 26.52], [0.0, 10.87, 26.55], [2.15, 5.54, 28.11], [2.18, 8.73, 29.2], [2.19, 8.93, 41.14], [0.04, 0.83, 41.24], [2.19, 10.83, 41.21], [0.03, 8.72, 41.25], [2.18, 0.59, 41.12], [2.19, 8.83, 39.19], [2.19, 10.93, 39.16], [0.03, 0.66, 39.17], [0.04, 8.77, 39.18], [0.03, 10.81, 39.1], [2.19, 0.76, 37.21], [2.19, 10.85, 37.1], [0.03, 8.82, 37.1], [0.04, 0.69, 37.09], [0.04, 10.78, 36.99], [2.19, 0.69, 35.12], [0.04, 8.86, 35.06], [2.19, 10.82, 35.04], [0.04, 0.61, 35.06], [2.19, 8.78, 34.96], [0.03, 10.86, 33.08], [0.03, 8.79, 32.96], [0.04, 0.63, 33.04], [2.19, 10.71, 32.97], [0.04, 2.59, 32.93], [0.03, 10.75, 30.97], [0.04, 0.61, 31.06], [2.19, 2.57, 31.07], [2.18, 10.7, 30.85], [2.2, 0.6, 31.11], [0.04, 2.84, 41.14], [2.19, 6.92, 41.24], [0.03, 4.74, 41.21], [2.18, 2.64, 41.25], [0.03, 6.68, 41.12], [0.04, 2.75, 39.19], [0.03, 4.84, 39.16], [2.19, 6.74, 39.17], [2.19, 2.68, 39.18], [2.19, 4.72, 39.1], [0.04, 6.85, 37.21], [0.04, 4.76, 37.1], [2.19, 2.73, 37.1], [2.19, 6.78, 37.09], [2.19, 4.69, 36.99], [0.04, 6.79, 35.12], [2.19, 2.74, 35.1], [0.04, 4.73, 35.07], [2.19, 6.72, 35.05], [0.04, 2.67, 35.02], [2.19, 4.8, 33.2], [2.19, 2.71, 33.05], [2.19, 6.73, 32.97], [0.04, 4.68, 33.05], [2.18, 8.64, 32.84], [2.19, 4.73, 31.14], [2.19, 6.78, 30.82], [0.03, 8.67, 30.92], [0.04, 4.72, 31.08], [0.03, 6.68, 30.86]], "largest_force_eV_per_A": 0.017}, "notes_on_the_results": {"warnings": ["r²SCAN all but closes InAs's gap, so its edges are less sure.", "The Fermi level has reached r²SCAN's own conduction band, whose carriers hold it back, so the barriers are less sure. The edges are read just behind the relaxed atoms.", "A negative barrier's size isn't reliable, since the edges were corrected after the charge had settled, and the k-mesh misses the band's extremum. It means that there is little or no barrier, and that the other is about the gap.", "The joined cell has rearranged, moving an atom of As in InAs by 2.6 Å, and another search could end elsewhere.", "The crystals have begun to react or mix, and the values include that. These atoms have lost at least half of their shortest bonds to their own crystal, and are bonded to the other: 1 As of InAs (from In to Ti)."]}, "run_times": ["structure search with the learned potential PET-MAD and D3 (104 atoms): 222 s on 16 vCPUs (AMD EPYC).", "r²SCAN+rVV10 potentials and edges of a bulk crystal in our DFT code (2 atoms): 4 s on 16 vCPUs (AMD EPYC).", "HSE06 band edges of a bulk crystal in our DFT code (2 atoms): 6 s on 16 vCPUs (AMD EPYC).", "r²SCAN+rVV10 relaxation of a slab in our DFT code, 5 runs (44 to 104 atoms): 43 to 725 s each on 16 vCPUs (AMD EPYC, Intel Xeon).", "r²SCAN+rVV10 single point of a slab in our DFT code, 5 runs (44 to 104 atoms): 64 to 445 s each on 16 vCPUs (AMD EPYC, Intel Xeon)."]}